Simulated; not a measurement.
{"property": "local vibrational modes of a defect", "host": "silicon", "formula": "Si", "defect": "an interstitial C", "symbol": "C_i", "charge": "+1", "space_group_of_the_host": "Fd-3m", "series": ["Local modes of an interstitial atom in silicon", "Local modes of C_i in silicon, by charge", "Local modes of C_i(+1) across hosts"], "method": "Every value is calculated by DFT, and not measured, in the plane-wave PAW program VASP 6.6.1, and is in the meta-GGA r²SCAN unless it's under another method's name. The cell has 216 sites, on the lattice of r²SCAN in our DFT code, with one mean-value k-point, a cutoff of 500 eV and the PAW files C_GW_new and Si. Its charge has a uniform background, and its forces no correction for that. Each run began with a rough one in PBEsol, from neutral atoms, whose mismatch in charge can set off a BRMIX warning there. The form and spin that it starts from were the lowest at this charge in HSE06, in a search of many sites, shapes and spins in our DFT code, on an earlier build, in which this charge is stable for some Fermi levels. That leaves out states whose carrier spreads into the host's bands. Such a search misses a lower form in about 4% of cases. r²SCAN relaxed that start, and moved the light atom (C#1) by ±0.02 Å along three axes. The other force constants began as the perfect supercell's in r²SCAN, with guessed springs for new bonds. Those that a local mode needs were then calculated, by further moves along it, until at least 95% of it lay along calculated moves. That analysis is by our own code. To compare methods, r²SCAN, the screened hybrid HSE06 and the GGAs PBEsol and RPBE were each set to relax the defect in a cell of 64 sites with one k-point, and to move it there along the highest of those modes, up to three (only the highest of a degenerate set), allowing for a small change in their shape. All keep that one lattice. Each method's own would change its values. There is no dispersion term, spin–orbit coupling, temperature or zero-point expansion of the lattice.", "lab_check": "For modes of heavier atoms, r²SCAN passed a check against 45 measured lines in semiconductors, with none in an oxide. It found no mode for one. Its harmonic values of the rest were 2.0% off on average and 9% at worst, and its changes between defects in one host were 8% off, with the right sign in 269 of the 270 that were over 3%. HSE06 was about 2% off, and PBEsol and RPBE 3 to 4% too low. Over both H and heavier atoms, 45 isotope shifts were 4.6% off. Most of the measured lines were read in abstracts, reviews and tables, and no mode in a gap of the host's bands was among them.", "known_error": "In four defects in silicon, a 2×2×2 k-mesh changed the local modes in this cell by at most 1.3%. But it changed the two of H beside Pt by 6% and 25%, and H beside Ag didn't converge on it, so a defect with a deep level and a soft bond can be much further off. Harder PAW files at 950 eV changed 115 defects' modes by 0.5% on average and 7% at most. Moving every atom changed three defects' by at most 0.2%. A mode near a band's edge can count as local in one cell and not in another, and one can be missed if it's weakly localised, above all in a gap, or if it lies mostly on a displaced neighbour. Under 1,000 cm⁻¹ HSE06's values, which come from its forces, are now and then rough. ", "definitions": "A local mode here lies outside the perfect crystal's phonon bands (over 1% above their top, or in a gap and 2.5% clear of them), and has at least 30% of its kinetic energy on the light atoms and their neighbours. The defect's other atoms may have modes of their own, which are given apart, and only where they were calculated and lie over 2% above the bands. The point group is that of the atoms within about 3 Å of the defect, to 0.05 Å. Modes that it makes degenerate are given as one, at their mean, since the cell's shape and its k-points can split them, and can lower the point group too. Wavenumbers are harmonic unless they're called anharmonic, and are for each element's commonest isotope. Whether a mode shows in infrared absorption or Raman scattering isn't calculated. A light atom's force constants and own wavenumbers are with every other atom held, along its three principal axes, and aren't lines of a spectrum. Its quartiles are those of the wavenumbers among which its kinetic energy along that axis is shared once all atoms move. Inside the host's bands these are rough, since they rest mostly on the perfect crystal's force constants, and are no sharp lines. A small v is a vacancy.", "structure_in_r²SCAN": {"shape": "One C lies between the sites, with 3 Si at 1.77 to 1.85 Å.", "point_group": "C2v", "atoms_Å": {"C#1": "0.000 0.000 0.000", "Si#2": "-0.001 0.007 -1.766", "Si#3": "1.253 -1.248 0.545", "Si#4": "-1.248 1.253 0.545"}, "largest_force_left_eV/Å": 0.004}, "electrons_in_r²SCAN": {"net_spin_μB": 1, "moments_in_the_atoms'_spheres_μB": {"C#1": 0.33}, "least_gap_within_one_spin_at_the_k_point_eV": 0.51, "energies_of_other_net_spins_above_it_unrelaxed_with_64_sites_eV": {"3 μB": 0.89}}, "top_of_the_host's_phonon_bands_in_r²SCAN": "519 cm⁻¹, from the force constants of a perfect cell of 216 sites.", "local_modes": [{"r²SCAN_wavenumber_cm⁻¹": 876, "degeneracy": 1, "lies": "69% above the host's phonon bands", "motion": "It mainly stretches Si#2–C#1.", "shares_of_its_kinetic_energy": {"C#1": 0.73, "Si#2": 0.26}, "moves_for_a_longest_of_1": {"C#1": "0.05 -0.05 1.00", "Si#2": "0.00 0.00 -0.39", "Si#3": "-0.04 0.04 -0.03"}, "changes_of_bonds_with_those_moves": {"C#1–Si#2": 1.39, "C#1–Si#3": -0.42, "C#1–Si#4": -0.26}, "direction_of_C#1's_move": "4° from a ⟨100⟩ direction", "isotopes_in_r²SCAN": [{"change": "¹³C in place of ¹²C at C#1", "wavenumber_cm⁻¹": 851, "shift_cm⁻¹": -25.1}, {"change": "³⁰Si in place of ²⁸Si at Si#2", "wavenumber_cm⁻¹": 869, "shift_cm⁻¹": -7.5}], "by_method_with_64_sites_cm⁻¹": {"r²SCAN": 871, "HSE06": 886, "PBEsol": 842, "RPBE": 845, "r²SCAN on a shifted 2×2×2 k-mesh": 883}, "methods'_range_as_%_of_their_mean": 5.0}, {"r²SCAN_wavenumber_cm⁻¹": 856, "degeneracy": 1, "lies": "65% above the host's phonon bands", "shares_of_its_kinetic_energy": {"C#1": 0.81, "Si#4": 0.09, "Si#3": 0.09}, "moves_for_a_longest_of_1": {"C#1": "0.71 -0.71 -0.06", "Si#3": "-0.15 0.15 -0.06", "Si#4": "-0.15 0.15 0.06"}, "changes_of_bonds_with_those_moves": {"C#1–Si#3": -1.15, "C#1–Si#4": 1.19}, "direction_of_C#1's_move": "4° from a ⟨110⟩ direction", "isotopes_in_r²SCAN": [{"change": "¹³C in place of ¹²C at C#1", "wavenumber_cm⁻¹": 829, "shift_cm⁻¹": -27.2}], "by_method_with_64_sites_cm⁻¹": {"r²SCAN": 864, "HSE06": 863, "PBEsol": 882, "RPBE": 865, "r²SCAN on a shifted 2×2×2 k-mesh": 847}, "methods'_range_as_%_of_their_mean": 2.2}], "light_atoms_in_r²SCAN": [{"atom": "C#1", "neighbours_Å": {"Si#2": 1.766, "Si#3": 1.85, "Si#4": 1.851}, "principal_axes": [{"axis": "0.70 -0.70 0.09", "force_constant_eV/Å²": 26.6, "own_wavenumber_cm⁻¹": 777, "quartiles_cm⁻¹": [860, 860, 860]}, {"axis": "0.06 -0.06 -1.00", "force_constant_eV/Å²": 25.6, "own_wavenumber_cm⁻¹": 762, "quartiles_cm⁻¹": [460, 880, 880]}, {"axis": "-0.71 -0.71 0.00", "force_constant_eV/Å²": 3.83, "own_wavenumber_cm⁻¹": 295, "quartiles_cm⁻¹": [280, 280, 310]}]}], "bonds_by_method_with_64_sites_Å": {"C#1–Si#2": {"r²SCAN": 1.766, "HSE06": 1.764, "PBEsol": 1.777, "RPBE": 1.778, "r²SCAN on a shifted 2×2×2 k-mesh": 1.762}}, "host_crystal": {"primitive_cell_Å": ["0.0000 2.7221 -2.7221", "-2.7221 -2.7221 0.0000", "0.0000 2.7221 2.7221"], "supercell_matrices": {"216 sites": [[-3, -6, -3], [-3, 0, 3], [-3, 0, -3]], "64 sites": [[-2, -4, -2], [-2, 0, 2], [-2, 0, -2]]}}, "run_times": ["r²SCAN relaxation, force constants and local modes, in VASP, in the main cell (217 atoms): 7,301 s on 32 vCPUs (AMD EPYC).", "r²SCAN relaxation and displacements, in VASP, in the small cell (65 atoms): 346 s on 16 vCPUs (AMD EPYC).", "HSE06 relaxation and displacements, in VASP, in the small cell (65 atoms): 714 s on 32 vCPUs (AMD EPYC).", "PBEsol relaxation and displacements, in VASP, in the small cell (65 atoms): 250 s on 16 vCPUs (AMD EPYC).", "RPBE relaxation and displacements, in VASP, in the small cell (65 atoms): 155 s on 16 vCPUs (AMD EPYC).", "r²SCAN relaxation and displacements, in VASP, in the small cell, on a 2×2×2 k-mesh (65 atoms): 1,744 s on 16 vCPUs (AMD EPYC).", "r²SCAN single point at another spin, in VASP, in the small cell (65 atoms): 78 s on 16 vCPUs (AMD EPYC)."]}